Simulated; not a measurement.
{"formula": "KCuCm2Se4", "space_group": "Cmcm", "property": "magnetic ground state among collinear orders", "method": {"name": "r²SCAN+rVV10", "program": "dft", "known_error": "On compounds of Ce, Yb and the actinides in our tests, it told rightly whether a magnet has a net moment or is an antiferromagnet in 29 of 41, and gave moments to 30 of 43 that have no magnetic order."}, "notes": ["The moments are spins alone, and a site's is that within a sphere whose radius is about 0.4 of its atom's shortest bond.", "The values with spin–orbit coupling rest on a further run, with no atom moved and the spins started along c. All the others leave it out.", "Nearly all the compounds of Cm from which the hull is built are copies of like elements' compounds, so a missing competing phase is likelier than usual.", "The gap in r²SCAN+rVV10 is typically 20 to 30% too narrow, by our tests."], "caution": "Some of these results are doubtful; see the notes after them.", "structure": {"cell": {"a": 4.144, "b": 14.106, "c": 14.38}, "sites": [["K", "4c", 0, 0.1101, 0.25], ["Cu", "4c", 0, 0.8401, 0.25], ["Cm", "8f", 0, 0.3653, 0.0637], ["Se", "4a", 0, 0, 0], ["Se", "4c", 0, 0.4351, 0.25], ["Se", "8f", 0, 0.2666, 0.6154]], "relaxed_in": "r²SCAN+rVV10", "starting_structure": "a guess, made by putting other elements into another crystal's structure, with its cell estimated from like compounds, by learned potentials and a fit to DFT's volumes"}, "values": {"magnetic_order": "antiferromagnetic", "kind_of_order_is_decided_in_this_method": true, "net_moment_μB_per_formula_unit": 0.0, "site_moments_μB": {"Cm": [6.71, -6.71]}, "with_spin_orbit": {"sizes_of_spin_moments_μB": {"Cm": 6.54}}, "without_it_on_the_same_k_points": {"sizes_of_spin_moments_μB": {"Cm": 6.71}}, "list_of_orders": [{"order": "the ground state's order (spins opposed in none of the Cm–Cm pairs at 4.14 Å, all at 4.22 Å, all at 4.27 Å, all at 5.36 Å and all at 5.91 Å)", "energy_meV_per_magnetic_atom": -12.0}, {"order": "spins opposed in none of the Cm–Cm pairs at 4.14 Å, all at 4.22 Å, all at 4.27 Å, none at 5.36 Å and all at 5.91 Å", "energy_meV_per_magnetic_atom": -11.5}, {"order": "spins opposed in none of the Cm–Cm pairs at 4.14 Å, none at 4.22 Å, all at 4.27 Å, all at 5.36 Å and none at 5.91 Å", "energy_meV_per_magnetic_atom": -10.2}, {"order": "spins opposed in none of the Cm–Cm pairs at 4.14 Å, none at 4.22 Å, all at 4.27 Å, none at 5.36 Å and none at 5.91 Å", "energy_meV_per_magnetic_atom": -9.6}, {"order": "parallel spins", "energy_meV_per_magnetic_atom": 0}]}, "ground_state": {"method": "r²SCAN+rVV10", "program": "dft", "energy_above_hull_meV_per_atom": 0}, "notes_on_the_results": {"notes": ["By their coarse meshes of k-points, the list's energies can be several meV off.", "Spins are parallel out to 4.14 Å, and opposed in all of the Cm–Cm pairs at 4.22 Å and in all at 4.27 Å. The spins form alternating (001) layers, 1.8 to 5.4 Å apart. The pairs that Se bridges at over 140° are Cm–Se–Cm at 5.91 Å (180°), all opposed.", "This is the lowest state found from 13 collinear starts. The list's distances and energies, per Cm, are from rougher runs with fewer k-points, on the structure relaxed from parallel spins. With the full k-points, and relaxed only where that promised a gain, this state lies 11.9 meV per Cm below parallel spins. Relaxing this order promised next to no gain, so its structure is the one to which the parallel start relaxed. The list leaves out further states, from −8.8 up."]}}